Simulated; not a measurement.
{"formula": "FrF5", "space_group": "C2/c", "property": "band gap", "method": {"name": "HSE06, without phonons or spin–orbit coupling, but for the values that name the coupling", "program": "dft", "known_error": "In our tests on 150 semiconductors to which it gave 1 to 4 eV, HSE06 missed the measured gap by 0.3 eV on average, and was up to about 1 eV too narrow in ionic ones."}, "notes": ["The change that spin–orbit coupling makes to the gap is from HSE06 made self-consistent with it.", "In our tests on 16 gaps under 4 eV, HSE06 with the coupling was 0.2 eV narrower than measured on average, and it can be 1 eV narrower in an ionic crystal.", "Coordinates of k are in the reciprocal axes of the conventional cell.", "The remaining notes are on the crystal's structure and ground state.", "Nearly all the compounds of Fr from which the hull is built are copies of like elements' compounds, so a missing competing phase is likelier than usual."], "caution": "The crystal's structure or ground state is in some doubt; see the notes after the results.", "structure": {"cell": {"a": 5.956, "b": 6.67, "c": 11.766, "beta": 108.76}, "sites": [["Fr", "4e", 0, 0.0617, 0.25], ["F", "4e", 0, 0.6097, 0.25], ["F", "8f", 0.1857, 0.2892, 0.9343], ["F", "8f", 0.2269, 0.3487, 0.4766]], "relaxed_in": "r²SCAN", "starting_structure": "a guess, made by putting other elements into another crystal's structure, with its cell estimated from like compounds, by learned potentials and a fit to DFT's volumes"}, "values": {"band_gap_eV": 2.36, "gap_type": "direct", "valence_top_at": "Γ", "conduction_bottom_at": "Γ", "least_direct_gap_eV": 2.36, "band_gap_with_spin_orbit_eV": 2.26, "gap_type_with_spin_orbit": "indirect, but nearly direct", "least_direct_gap_with_spin_orbit_eV": 2.27}, "ground_state": {"method": "r²SCAN", "program": "dft", "energy_above_hull_meV_per_atom": 44, "band_gap_eV": 1.28, "band_gap_with_spin_orbit_eV": 1.14, "magnetic_order": "none"}, "notes_on_the_results": {"notes": ["The valence bands are as high at the zone-boundary point k = (0, 1, 0), to within 0.01 eV.", "The remaining notes are on the crystal's structure and ground state.", "Started from a learned potential's guess instead, DFT relaxes the crystal into another form, with space group I4/mmm and 18.11 Å³ per atom, which is 22 meV per atom lower, and which the energy above the hull doesn't count."]}, "run_times": {"this_property": ["HSE06 single point with band energies, 2 runs (12 atoms): 17 s (18 k-points, bands at 2 k-points) and 28 s (75 k-points, bands at 9 k-points) on 16 vCPUs (Intel Xeon).", "HSE06+SOC single point with band energies (12 atoms, 18 k-points, bands at 2 k-points): 7.0 min on 32 vCPUs (Intel Xeon).", "Together these used 3.9 vCPU-hours."]}}